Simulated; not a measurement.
{"material": "amorphous Si₅₂La₄₈ oxynitride with 6% N", "family": "silicate, aluminate and oxynitride glasses", "design": {"Al": 0, "Mg": 0, "Sr": 0, "La": 48, "Y": 0, "Sc": 0, "Ta": 0, "Ti": 0, "nitrogen": 6}, "nominal_atomic_percent": {"Si": 19.2, "La": 17.72, "O": 59.3, "N": 3.79}, "method": "One small cell of this glass, which a learned potential quenched from the melt. r²SCAN in the DFT code relaxed the atoms without spin, in a cell whose volume the potential had set, and HSE06 was run on the result. A gap lies between a cell's highest filled and lowest empty levels at Γ, so tail and defect states count. The formation energy is from the elements' crystals and O₂ and N₂ molecules, with no correction. The quench is many orders of magnitude faster than any real melt's, and the glass has no hydrogen or pores, so a deposited film may be denser or lighter. This composition may crystallise, unmix or lose nitrogen when it is really melted.", "check_against_measurements": "None of these values has been checked against measurements.", "atoms_in_the_cell": {"La": 15, "N": 3, "O": 48, "Si": 15}, "shows_crystalline_order": false, "formation_energy_ev_per_atom": -3.228, "r2scan_gap_ev": 4.483, "hse06_gap_ev": 5.637, "relaxation": {"converged": true, "steps": 16, "energy_change_ev": -0.207, "largest_force_left_ev_per_angstrom": 0.058}, "structure_from_the_learned_potential": {"cubic_cell_side_angstrom": 10.618, "positions_angstrom": {"La": [[5.604, 7.513, 6.34], [8.888, 8.02, 4.31], [5.021, 5.923, 1.016], [10.528, 0.848, 9.632], [4.07, 3.398, 4.762], [3.214, 2.055, 0.897], [4.142, 0.846, 7.515], [8.536, 3.647, 4.736], [8.831, 5.568, 1.504], [6.664, 1.765, 10.117], [1.97, 7.955, 6.99], [2.083, 10.593, 3.826], [6.408, 0.283, 4.329], [9.756, 5.431, 7.827], [3.453, 4.392, 8.377]], "N": [[0.856, 3.36, 0.868], [0.331, 4.064, 5.939], [9.32, 10.163, 7.222]], "O": [[1.785, 7.686, 2.926], [7.866, 4.219, 6.938], [6.859, 3.975, 1.26], [3.06, 4.821, 0.157], [8.148, 1.487, 5.66], [8.151, 7.59, 6.903], [5.402, 2.853, 6.841], [3.453, 6.381, 7.408], [0.254, 4.572, 3.333], [8.339, 8.727, 9.352], [4.275, 2.306, 9.509], [5.658, 1.584, 1.673], [6.658, 8.65, 4.634], [5.53, 10.388, 9.618], [0.383, 0.251, 2.114], [8.48, 10.57, 3.151], [8.862, 1.061, 0.698], [8.169, 1.517, 8.455], [10.46, 7.786, 8.074], [3.183, 10.273, 1.804], [1.436, 10.298, 7.437], [0.079, 6.575, 5.312], [0.352, 2.444, 8.133], [2.378, 5.575, 4.509], [0.797, 6.077, 0.973], [0.461, 1.351, 5.727], [4.067, 0.971, 4.889], [6.484, 0.017, 6.88], [4.184, 9.014, 7.836], [1.045, 5.001, 9.189], [3.324, 8.103, 4.98], [8.379, 6.112, 9.647], [1.956, 2.463, 3.225], [0.399, 9.424, 5.174], [4.232, 6.613, 2.936], [6.441, 2.882, 3.817], [4.498, 3.805, 2.346], [5.975, 7.67, 9.211], [7.097, 7.235, 0.876], [5.798, 4.75, 8.602], [9.874, 7.716, 2.118], [1.328, 8.622, 0.547], [3.811, 8.537, 10.459], [9.783, 2.368, 2.842], [2.58, 2.748, 6.691], [5.629, 5.178, 5.9], [2.268, 0.21, 10.089], [8.282, 5.75, 3.623]], "Si": [[2.656, 9.578, 0.438], [5.96, 3.069, 2.28], [0.772, 7.577, 1.645], [9.049, 8.56, 7.85], [9.477, 0.797, 2.206], [0.197, 10.476, 6.395], [6.246, 4.248, 7.128], [1.412, 4.791, 0.134], [2.984, 7.01, 3.837], [4.914, 8.95, 9.297], [7.476, 7.437, 9.927], [0.763, 5.216, 4.8], [0.933, 2.667, 6.647], [7.961, 0.699, 7.063], [0.635, 3.131, 2.534]]}}, "structure_relaxed_by_dft": {"cubic_cell_side_angstrom": 10.618, "positions_angstrom": {"La": [[5.631, 7.557, 6.369], [8.907, 7.932, 4.343], [5.028, 5.989, 1.14], [10.427, 0.67, 9.578], [4.082, 3.336, 4.784], [3.201, 2.048, 0.855], [4.086, 0.809, 7.533], [8.573, 3.485, 4.732], [8.872, 5.532, 1.52], [6.592, 2.043, 9.969], [1.974, 7.924, 7.067], [2.0, 0.039, 3.779], [6.381, 0.221, 4.224], [9.747, 5.429, 7.809], [3.521, 4.439, 8.338]], "N": [[0.996, 3.472, 0.906], [0.329, 4.028, 5.984], [9.292, 10.094, 7.171]], "O": [[1.816, 7.623, 2.949], [7.89, 4.196, 6.87], [6.827, 4.075, 1.296], [3.143, 4.97, 0.089], [8.069, 1.384, 5.64], [8.129, 7.54, 6.937], [5.505, 2.684, 6.81], [3.535, 6.472, 7.524], [0.335, 4.66, 3.37], [8.355, 8.756, 9.372], [4.168, 2.325, 9.457], [5.636, 1.687, 1.545], [6.711, 8.578, 4.577], [5.501, 10.47, 9.574], [0.332, 0.367, 1.919], [8.429, 0.191, 3.022], [8.85, 1.313, 0.574], [8.057, 1.384, 8.391], [10.446, 7.771, 8.106], [3.191, 10.296, 1.808], [1.42, 10.265, 7.366], [0.066, 6.536, 5.449], [0.306, 2.342, 8.148], [2.398, 5.612, 4.662], [0.829, 6.13, 0.919], [0.412, 1.332, 5.712], [4.028, 0.97, 4.831], [6.455, 10.393, 6.785], [4.169, 9.028, 7.879], [1.085, 5.0, 9.157], [3.298, 8.155, 5.034], [8.362, 6.135, 9.639], [1.933, 2.47, 3.274], [0.342, 9.424, 5.094], [4.289, 6.619, 3.107], [6.428, 2.857, 3.779], [4.469, 3.838, 2.377], [5.998, 7.713, 9.241], [7.121, 7.254, 0.913], [5.971, 4.364, 8.74], [9.905, 7.691, 2.147], [1.346, 8.656, 0.605], [3.852, 8.563, 10.501], [9.808, 2.517, 2.754], [2.563, 2.708, 6.724], [5.498, 5.11, 6.144], [2.266, 0.179, 10.055], [8.311, 5.686, 3.637]], "Si": [[2.669, 9.599, 0.444], [5.928, 3.11, 2.259], [0.804, 7.571, 1.669], [9.035, 8.52, 7.865], [9.454, 0.969, 2.064], [0.164, 10.435, 6.344], [6.291, 4.096, 7.169], [1.496, 4.87, 0.099], [2.992, 7.022, 3.929], [4.936, 9.001, 9.322], [7.497, 7.467, 9.968], [0.787, 5.209, 4.884], [0.921, 2.616, 6.681], [7.868, 0.555, 7.017], [0.696, 3.238, 2.542]]}}, "run_times": ["a learned potential's quench at 7 K/ps in LAMMPS, 4 melts to a run, 4 runs (401 atoms): 2,391 to 4,129 s each on 4 vCPUs (AMD EPYC, Intel Xeon).", "a learned potential's quench of 6 small cells in LAMMPS (81 atoms): 235 s on 4 vCPUs (AMD EPYC).", "r²SCAN relaxation, 6 runs (76 to 81 atoms): 47 to 122 s each on 16 vCPUs (AMD EPYC, Intel Xeon).", "r²SCAN single point, 6 runs (76 to 81 atoms): 9 to 21 s each on 16 vCPUs (AMD EPYC, Intel Xeon).", "HSE06 single point, 6 runs (76 to 81 atoms): 23 to 39 s each on 16 vCPUs (Intel Xeon)."]}